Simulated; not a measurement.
{"property": "segregation of a dopant, solute or vacancy to a planar fault", "host": "Al", "host_structure": "fcc", "fault": "top of the slip by 1/6[1 1 -2] on (1 1 1)", "guest": "Cd on a site of Al", "series": ["Guests on sites of Al at the top of the slip by 1/6[1 1 -2] on (1 1 1) in fcc Al"], "definition": "A segregation energy is that of the cell with the guest at a site, less that with it at the reference, 10.4 Å from the fault's middle. A negative one means that the fault binds the guest. The crystal has slipped by 0.62 of the vector, where its energy is highest, so a negative one lowers the barrier to slip.", "method": "r²SCAN, with plane waves and PAW, in a fixed periodic cell of 120 sites, in which the faults lie 23 Å apart and the guest 9.8 Å from its images. The learned potential PET-MAD, which knows no charge, relaxed 15 starts, with the guest or its neighbours pushed off each site. r²SCAN relaxed every atom, from each ideal site, keeping each start's symmetry, with each atomic plane's centre held sideways. The plane waves faded out smoothly about a cutoff of 390 eV, with Gaussian smearing of 0.2 eV, and energies are taken to zero width. It was relaxed on 4×4×2 k-points, and its energy is on 10×10×3. The DFT code's search for lower electronic states ran on each final structure, on the coarser mesh, and included magnetic ones. PBEsol and RPBE repeated the main sites as single points on r²SCAN's structures, at 300 and 300 eV. The structures were scaled by 1.005 for PBEsol and 1.018 for RPBE, which brings the pure host to that functional's own volume. There is no spin–orbit coupling, and no vibration or temperature. Neighbours are listed out to 3.45 Å, or to 1.22 times the nearest one's distance if that is more.", "known_errors": "These segregation energies haven't been checked against measurements. Wider or longer cells, or denser k-meshes, moved the energies of ten substitutional solutes in nonmagnetic elemental metals by 0.005 eV (5%) on average, and at most by 0.02. Larger cells weren't tried in compounds. A search with three times the starts and no symmetry changed one of 13 cases drawn at random, none of them an interstitial, by over 0.01 eV. That was Ni in TiN, by 0.06, which can leave its site in several directions. A metal's expansion is an estimate, corrected by the finer mesh's stress and a guessed stiffness, and can differ by 0.05 Å from its relaxed structure's.", "segregation_energy_on_the_site_nearest_the_fault's_middle_eV": {"r2SCAN": -0.069, "PBEsol": -0.052, "RPBE": -0.063}, "agreement": "The methods agree on the sign. They span 0.017, or 28% of their mean size.", "sites": [{"height_ang": -1.19, "segregation_energy_eV": {"r2SCAN": -0.069, "PBEsol": -0.052, "RPBE": -0.063}, "r2SCAN": {"without_the_guest": {"neighbours_ang": "2 Al at 2.783, 6 Al at 2.825, 3 Al at 2.832, 1 Al at 3.283"}, "neighbours_ang": "2 Al at 2.840, 2 Al at 2.863, 2 Al at 2.871, 2 Al at 2.885, 2 Al at 2.891, 1 Al at 2.900, 1 Al at 3.306", "move_off_the_site_ang": 0.01, "segregation_on_the_coarser_mesh_eV": -0.088}}, {"height_ang": -3.51, "segregation_energy_eV": {"r2SCAN": 0.017, "PBEsol": 0.017, "RPBE": 0.012}, "r2SCAN": {"without_the_guest": {"neighbours_ang": "9 Al at 2.824, 3 Al at 2.832"}, "neighbours_ang": "6 Al at 2.869, 3 Al at 2.879, 3 Al at 2.899", "move_off_the_site_ang": 0.01, "segregation_on_the_coarser_mesh_eV": -0.003}}, {"height_ang": -5.82, "segregation_energy_eV": {"r2SCAN": -0.007}, "r2SCAN": {"without_the_guest": {"neighbours_ang": "12 Al at 2.825"}, "neighbours_ang": "6 Al at 2.869, 6 Al at 2.883", "move_off_the_site_ang": 0.0, "segregation_on_the_coarser_mesh_eV": -0.03}}, {"height_ang": -8.12, "segregation_energy_eV": {"r2SCAN": 0.001}, "r2SCAN": {"without_the_guest": {"neighbours_ang": "12 Al at 2.826"}, "neighbours_ang": "6 Al at 2.870, 6 Al at 2.883", "move_off_the_site_ang": 0.0, "segregation_on_the_coarser_mesh_eV": -0.004}}, {"height_ang": -10.43, "role": "the reference", "stands_at_eV": 0.0, "r2SCAN": {"without_the_guest": {"neighbours_ang": "12 Al at 2.826"}, "neighbours_ang": "6 Al at 2.870, 6 Al at 2.882", "move_off_the_site_ang": 0.0}}], "change_in_the_fault's_energy_for_each_percent_of_those_sites_mJ_per_m2": {"about": "It's an estimate for dilute guests spread at random, with no segregation. One part sums the energies on the 6 atomic planes of Al nearest the fault, and is uncertain by about 0.7, from the reference alone. The other is from the fault's own stress, as each per cent changes the lattice by +0.145%, taken as alike along all axes.", "r2SCAN": -2.8, "its_parts": {"from_the_sites": -2.7, "from_the_lattice": -0.1}}, "relaxation_volume_at_the_reference_from_the_cell's_pressure_r2SCAN_ang3": 7.0, "clean_fault_r2SCAN": {"energy_mJ_per_m2": 218, "expansion_along_the_normal_ang": 0.09, "volume_for_each_site_ang3": 16.02}, "perfect_crystal_r2SCAN": {"space_group": "Fm-3m (225)", "unstrained_cell_to_which_the_indices_refer": {"a_ang": 3.995, "b_ang": 3.995, "c_ang": 3.995, "alpha": 90.0, "beta": 90.0, "gamma": 90.0}, "bulk_modulus_at_fixed_shape_and_sites_GPa": 92}, "structures_r2SCAN": {"about": "The atoms are those nearest the guest, in Å from it, with z along the fault's normal.", "cell_ang": [[8.475, -4.893, 0.0], [0.0, 9.786, 0.0], [-0.537, 1.321, 23.177]], "at_a_height_of_-1.19_ang": ["Cd 0.000 0.000 0.000", "Al -0.558 1.337 2.443", "Al 0.879 -1.151 2.443", "Al 1.425 -2.483 -0.001", "Al -1.437 2.476 -0.001", "Al 1.433 2.488 -0.013", "Al 2.871 -0.003 -0.013", "Al -1.459 -2.487 -0.006", "Al -2.885 -0.019 -0.006", "Al -0.008 1.653 -2.372", "Al 1.428 -0.833 -2.372", "Al -1.445 -0.834 -2.372", "Al -1.969 -1.136 2.401", "Al 2.281 1.317 2.385", "Al 2.811 1.623 -2.333", "Al -0.010 -3.259 -2.326", "Al -2.827 1.621 -2.326", "Al -0.543 -3.570 2.384", "Al -3.364 1.315 2.384", "Al 0.866 3.763 2.384", "Al 3.692 -1.131 2.384", "Al -0.550 -0.318 4.717", "Al 4.223 2.438 -0.011", "Al 2.286 -3.583 2.391", "Al -1.961 3.772 2.390", "Al 4.231 -2.455 -0.007", "Al -0.012 4.892 -0.007", "Al 4.236 -0.826 -2.337", "Al 2.824 -3.268 -2.333", "Al -1.418 4.079 -2.334"], "at_the_reference": ["Cd 0.000 0.000 0.000", "Al 1.434 2.485 -0.001", "Al 2.869 0.000 -0.001", "Al -1.435 -2.485 -0.001", "Al 1.434 -2.486 -0.001", "Al -2.870 0.000 -0.001", "Al -1.435 2.486 -0.001", "Al 1.438 0.830 2.355", "Al -0.001 -1.660 2.355", "Al -1.438 0.830 2.355", "Al -1.438 -0.830 -2.358", "Al 1.437 -0.830 -2.358", "Al -0.001 1.659 -2.359", "Al 2.822 -1.630 2.313", "Al -0.001 3.259 2.312", "Al -2.823 -1.630 2.313", "Al 2.822 1.630 -2.317", "Al -0.001 -3.259 -2.316", "Al -2.823 1.629 -2.317", "Al 4.237 2.446 -0.001", "Al 4.237 -2.447 -0.001", "Al 0.000 4.893 0.000", "Al 2.832 3.265 2.316", "Al 1.411 -4.085 2.316", "Al -4.244 0.820 2.316", "Al -2.833 3.265 2.316", "Al 4.243 -0.820 -2.321", "Al -2.833 -3.265 -2.320", "Al -1.412 4.085 -2.320", "Al 2.832 -3.265 -2.320"]}, "run_times": ["r²SCAN relaxation of the perfect crystal, in the DFT code (1 atoms): 9 s on 8 vCPUs (AMD EPYC).", "r²SCAN single points of the perfect crystal, in the DFT code (10 atoms): 59 s on 8 vCPUs (AMD EPYC).", "r²SCAN relaxations and single points along a slip, in the DFT code, 2 runs (10 atoms): 62 to 598 s each on 16 vCPUs (AMD EPYC).", "a search of a guest's sites and forms on the learned potential PET-MAD (120 atoms): 51 s on 16 vCPUs (AMD EPYC).", "r²SCAN runs of the wide cell without a guest, in the DFT code, 2 runs (120 atoms): 193 to 200 s each on 16 vCPUs (AMD EPYC, Intel Xeon 6975P-C).", "r²SCAN relaxation and single point of a guest at one site, in the DFT code, 5 runs (120 atoms): 30 to 31 s each on one H100.", "PBEsol search for the perfect crystal's volume, in the DFT code (1 atoms): 4 s on 8 vCPUs (AMD EPYC).", "PBEsol single points on r²SCAN's structures, in the DFT code, 3 runs (120 atoms): 466 to 771 s each on 16 vCPUs (Intel Xeon).", "RPBE search for the perfect crystal's volume, in the DFT code (1 atoms): 5 s on 8 vCPUs (AMD EPYC).", "RPBE single points on r²SCAN's structures, in the DFT code, 3 runs (120 atoms): 331 to 440 s each on 16 vCPUs (AMD EPYC, Intel Xeon)."]}